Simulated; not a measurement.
{"reaction": "MoO2Br2 + Ga(CH3)3 → MoO2(CH3)Br + Ga(CH3)2Br", "what": "Exchange of ligands in the gas: Br on Mo changes places with CH3 on the Ga of Ga(CH3)3.", "about": "One reaction of two uncharged molecules in the gas. The first is a precursor for atomic layer or chemical vapour deposition, a fragment of one or the product of its earlier exchanges, and the other a co-reactant, etchant, by-product or radical that it may meet. Such reactions run where doses overlap, and are only analogues of those on a surface. The reaction was listed by rule, so the same pair may react faster in another way, and its molecules may never have been made. Each is taken as a monomer, though some, such as BH3 and many of Al's, dimerise. Formulas show which atoms are joined, and no multiple bonds.", "method": {"program": "PySCF 2.15.1, in Gaussian basis sets with density fitting. Elements beyond Kr have scalar-relativistic core potentials, and lighter ones no relativity.", "search": "The learned potential OrbMol-v2 searched each molecule's shapes, conformers and spins. It sought the path from random guesses with the bonds half made, and by drawing the free molecules together, and followed each saddle down on both sides. Isomers of one complex are taken to interconvert freely.", "structures": "The lowest few forms of each molecule and the lowest path's saddles were relaxed in ωB97X-D3(BJ), in def2-TZVP with def2-SVP on C and H. So were that path's intermediates, and the reactants' complex and the deepest one where the potential binds them by over 34 kJ/mol, in one whole spin. That functional also gave the harmonic vibrations (by finite differences), the dipoles, the Mayer bond orders and the Hirshfeld charges, whose free atoms are spherical, spin-restricted Hartree–Fock ones.", "energies": "Single points on those structures in def2-TZVPD, with no counterpoise correction. ωB97M-V is the main method, and each molecule has the spin that is lowest in it. Open shells are unrestricted, and so is a singlet saddle, pair's complex or molecule with a partly filled d shell, where ωB97X-D3(BJ) finds that lower. Those states were tested for stability only in that functional, from which the others start. The d⁰ molecules of Cr, Ru and Os were tested too, unless a doubt says otherwise, but are taken as open shells only where all four functionals prefer that by 8 kJ/mol or more, since exact exchange favours it. Other singlet molecules are restricted and untested. r²SCAN has no exact exchange, and usually puts barriers too low. Spin–orbit coupling is left out, but for the levels of free O, OH and halogen atoms, which are from separate first-order PBE0 runs in our DFT code.", "CCSD(T)": "On restricted Hartree–Fock orbitals with a frozen core, in def2-TZVPP, plus MP2's change on going to def2-QZVPP. It isn't extrapolated to a complete basis. Transition metals' outer s and p shells, and the d shells of Ga to Br and In to I, are correlated in these valence bases with no counterpoise correction, which overbinds their saddles and complexes (by up to 26 kJ/mol, or 39%, in a few tests in MP2).", "thermal_terms": "Ideal gases at 1 bar, of rigid rotors with unscaled harmonic vibrations, each in one conformer. The entropy of modes under about 100 cm⁻¹ is damped by Grimme's formula. All the methods share these terms.", "rates": "Transition-state theory from the free reactants over each saddle, with Eckart's tunnelling. That is in series with their meeting, as hard spheres 5 Å across, and with the products' parting, by detailed balance with such a meeting (or for a single product, with its falling apart at kT/h). They're forward rates, in the limit of high pressure, with any complex in a steady state. An error of 10 kJ/mol changes one eightfold at 300 °C. The shared entropies' error can be tenfold too, and isn't in the spread."}, "known_errors": ["Against measurements on small molecules, ωB97M-V missed three of our five marks. Its reaction enthalpies are off by 7 kJ/mol on average (8%) in 27 cases with no transition metal, which passed, and by 20 (24%) in 14 with one, which missed. Its 16 rates of abstraction are off threefold on average, which passed. Its 12 other rates are off twentyfold, and their changes between like cases by 106%, which missed. The worst are its only two of transition metals: Ti(NMe2)4 with NH3 is ten million times too slow, for no known reason, and Fe(CO)4 with H2, which changes spin, 20,000 times too fast. Its 20 activation energies are off by 7 kJ/mol (42%), which missed. In that order CCSD(T), which lacks that Ti case, is off by 6%, 16%, elevenfold, eightfold and 21%. Four more cases have no calculated rate. Nearly all the rates are of silanes and germanes, and none is of Mo, W, Ru, Rh or Ir, nor of an exchange between centres, a silylation, an addition to an oxo or a transfer of O.", "In 47 random cases with a rate, most of them small, a separate search from other random starts gave one over ten times higher in 1 (2%), by 300,000 times, and over ten times lower in 2.", "DFT refines only the potential's lowest saddle for a stage, unless that fails. "], "molecules": {"MoO2Br2": {"spin": "singlet", "reacting_bonds": ["Mo–Br 2.38 Å, order 1.03"], "charges_e": ["Mo +0.83"], "dipole_D": 1.25, "symmetry_number": 2}, "Ga(CH3)3": {"spin": "singlet", "reacting_bonds": ["Ga–C 1.97 Å, order 1.03"], "charges_e": ["Ga +0.52"], "dipole_D": 0.0, "symmetry_number": 6}, "MoO2(CH3)Br": {"spin": "singlet", "reacting_bonds": ["Mo–C 2.09 Å, order 1.07"], "charges_e": ["Mo +0.86"], "dipole_D": 2.48, "symmetry_number": 1}, "Ga(CH3)2Br": {"spin": "singlet", "reacting_bonds": ["Ga–Br 2.31 Å, order 1.02"], "charges_e": ["Ga +0.50"], "dipole_D": 2.99, "symmetry_number": 2}}, "reaction_enthalpy_at_298_K_kJ_mol": {"ωB97M-V": -38.2, "PW6B95-D3(BJ)": -33.2, "PBE0-D3(BJ)": -34.3, "r²SCAN-D4": -30.4, "CCSD(T)": -27.6, "range": "10.6 kJ/mol, 32% of their mean size", "signs": "agree"}, "of_which_zero_point_kJ_mol": 1.3, "reaction_entropy_at_298_K_J_mol_K": 9.7, "ωB97M-V_reaction_free_energy_at_1_bar_kJ_mol": {"100 °C": -42.2, "200 °C": -43.7, "300 °C": -45.3, "400 °C": -47.0}, "paths": [{"whole_spin": "singlet", "tries": 152, "path": "The lowest found. A lower one may exist.", "stages": [{"imaginary_mode_cm-1": "108i", "enthalpy_over_the_free_reactants_at_298_K_kJ_mol": {"ωB97M-V": 2.1, "PW6B95-D3(BJ)": -4.7, "PBE0-D3(BJ)": -2.5, "r²SCAN-D4": -8.0, "range": "10.1 kJ/mol, of values near zero", "signs": "differ"}, "of_which_zero_point_kJ_mol": 5.7, "entropy_at_298_K_J_mol_K": -186.7, "parting": ["Mo–Br 2.41 Å, order 1.07", "Ga–C 2.04 Å, order 0.79"], "forming": ["Mo–C 2.89 Å, order 0.30", "Ga–Br 4.00 Å, order 0.00"], "other_bonds_between_the_two": ["O–Ga 2.19 Å, order 0.19"], "charge_on_the_first_reactants_atoms_e": 0.06, "structure_Å": "Mo 0.00 0.00 0.00; Br -1.95 0.15 1.40; Br -0.79 -1.70 -1.47; O 0.34 1.26 -1.01; O 1.43 -0.64 0.64; Ga 1.90 0.67 2.33; C 3.81 0.97 1.99; H 3.98 1.24 0.93; H 4.41 0.07 2.21; H 4.19 1.79 2.61; C 1.14 -0.39 3.80; H 1.72 -1.32 3.96; H 1.18 0.18 4.74; H 0.09 -0.67 3.62; C 0.80 2.24 1.64; H 1.37 2.80 0.88; H -0.27 2.32 1.41; H 0.89 2.79 2.60"}], "lowest_complexes_found": [{"what": "the products' complex", "enthalpy_over_the_free_reactants_at_298_K_kJ_mol": {"ωB97M-V": -99.6, "PW6B95-D3(BJ)": -98.0, "PBE0-D3(BJ)": -96.2, "r²SCAN-D4": -93.1, "range": "6.5 kJ/mol, 7% of their mean size", "signs": "agree"}, "entropy_at_298_K_J_mol_K": -175.4, "parting": ["Mo–Br 2.84 Å, order 0.53", "Ga–C 4.19 Å, order 0.00"], "forming": ["Mo–C 2.10 Å, order 1.11", "Ga–Br 2.47 Å, order 0.51"], "other_bonds_between_the_two": ["O–Ga 2.04 Å, order 0.38"], "charge_on_the_first_reactants_atoms_e": -0.1}, {"what": "the reactants' complex", "enthalpy_over_the_free_reactants_at_298_K_kJ_mol": {"ωB97M-V": -25.7, "PW6B95-D3(BJ)": -27.4, "PBE0-D3(BJ)": -26.1, "r²SCAN-D4": -29.3, "range": "3.6 kJ/mol, 13% of their mean size", "signs": "agree"}, "entropy_at_298_K_J_mol_K": -157.3, "parting": ["Mo–Br 2.37 Å, order 1.08", "Ga–C 1.98 Å, order 1.00"], "forming": ["Mo–C 3.63 Å, order 0.04", "Ga–Br 4.87 Å, order 0.00"], "charge_on_the_first_reactants_atoms_e": 0.14}]}], "rates": {"°C": [100, 200, 300, 400], "log10_rate_constant_cm3_per_molecule_and_s": {"ωB97M-V": [-16.5, -16.3, -16.1, -16.0], "PW6B95-D3(BJ)": [-15.6, -15.5, -15.5, -15.4], "PBE0-D3(BJ)": [-15.9, -15.8, -15.7, -15.6], "r²SCAN-D4": [-15.1, -15.2, -15.2, -15.2], "range": [1.4, 1.1, 0.9, 0.8]}, "ωB97M-V_log10_chance_per_collision": [-6.9, -6.7, -6.6, -6.5], "ωB97M-V_limited_at_300_°C_by": "a saddle", "ωB97M-V_tunnelling_factor_at_the_highest_saddle": [1.0, 1.0, 1.0, 1.0]}, "doubts": ["Some of these results are doubtful; see the notes after them."], "notes_on_the_results": {"doubts": ["Its highest saddle lies below the free reactants in electronic energy, where transition-state theory overstates the rate. No barrier was sought on the way into the complex before it."]}, "run_times": ["search over shapes, conformers and spins, with the learned potential OrbMol-v2, 4 runs (5 to 13 atoms): 17 to 20 s each on 4 vCPUs (AMD EPYC, Intel Xeon).", "ωB97X-D3(BJ) relaxations and vibrations, and single points in four functionals, in PySCF, 3 runs (5 to 10 atoms): 171 to 326 s each on 8 vCPUs (AMD EPYC).", "ωB97X-D3(BJ) relaxations and vibrations, and single points in four functionals, in PySCF (13 atoms): 341 s on 4 vCPUs (Intel Xeon).", "search for a reaction's path, with the learned potential OrbMol-v2, 2 runs (18 atoms): 628 to 674 s each on 16 vCPUs (AMD EPYC).", "ωB97X-D3(BJ) saddle search and vibrations, and single points in four functionals, in PySCF (18 atoms): 1,853 s on 16 vCPUs (AMD EPYC).", "ωB97X-D3(BJ) relaxation of a complex, its vibrations, and single points in four functionals, in PySCF, 2 runs (18 atoms): 1,692 to 3,062 s each on 16 vCPUs (AMD EPYC).", "CCSD(T) in a triple-zeta basis, and MP2 in that and a quadruple-zeta one, in PySCF, 2 runs (5 to 13 atoms): 567 to 796 s each on 8 vCPUs (AMD EPYC, Intel Xeon).", "CCSD(T) in a triple-zeta basis, and MP2 in that and a quadruple-zeta one, in PySCF, 2 runs (8 to 10 atoms): 255 to 726 s each on 16 vCPUs (AMD EPYC)."]}